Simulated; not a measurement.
{"reaction": "TaF5 + AlI3 → TaF4I + AlFI2", "what": "Exchange of ligands in the gas: F on Ta changes places with I on the Al of AlI3.", "about": "One reaction of two uncharged molecules in the gas. The first is a precursor for atomic layer or chemical vapour deposition, a fragment of one or the product of its earlier exchanges, and the other a co-reactant, etchant, by-product or radical that it may meet. Such reactions run where doses overlap, and are only analogues of those on a surface. The reaction was listed by rule, so the same pair may react faster in another way, and its molecules may never have been made. Each is taken as a monomer, though some, such as BH3 and many of Al's, dimerise. Formulas show which atoms are joined, and no multiple bonds.", "method": {"program": "PySCF 2.15.1, in Gaussian basis sets with density fitting. Elements beyond Kr have scalar-relativistic core potentials, and lighter ones no relativity.", "search": "The learned potential OrbMol-v2 searched each molecule's shapes, conformers and spins. It sought the path from random guesses with the bonds half made, and by drawing the free molecules together, and followed each saddle down on both sides. Isomers of one complex are taken to interconvert freely.", "structures": "The lowest few forms of each molecule and the lowest path's saddles were relaxed in ωB97X-D3(BJ), in def2-TZVP with def2-SVP on C and H. So were that path's intermediates, and the reactants' complex and the deepest one where the potential binds them by over 34 kJ/mol, in one whole spin. That functional also gave the harmonic vibrations (by finite differences), the dipoles, the Mayer bond orders and the Hirshfeld charges, whose free atoms are spherical, spin-restricted Hartree–Fock ones.", "energies": "Single points on those structures in def2-TZVPD, with no counterpoise correction. ωB97M-V is the main method, and each molecule has the spin that is lowest in it. Open shells are unrestricted, and so is a singlet saddle, pair's complex or molecule with a partly filled d shell, where ωB97X-D3(BJ) finds that lower. Those states were tested for stability only in that functional, from which the others start. The d⁰ molecules of Cr, Ru and Os were tested too, unless a doubt says otherwise, but are taken as open shells only where all four functionals prefer that by 8 kJ/mol or more, since exact exchange favours it. Other singlet molecules are restricted and untested. r²SCAN has no exact exchange, and usually puts barriers too low. Spin–orbit coupling is left out, but for the levels of free O, OH and halogen atoms, which are from separate first-order PBE0 runs in our DFT code.", "CCSD(T)": "On restricted Hartree–Fock orbitals with a frozen core, in def2-TZVPP, plus MP2's change on going to def2-QZVPP. It isn't extrapolated to a complete basis. Transition metals' outer s and p shells, and the d shells of Ga to Br and In to I, are correlated in these valence bases with no counterpoise correction, which overbinds their saddles and complexes (by up to 26 kJ/mol, or 39%, in a few tests in MP2).", "thermal_terms": "Ideal gases at 1 bar, of rigid rotors with unscaled harmonic vibrations, each in one conformer. The entropy of modes under about 100 cm⁻¹ is damped by Grimme's formula. All the methods share these terms.", "rates": "Transition-state theory from the free reactants over each saddle, with Eckart's tunnelling. That is in series with their meeting, as hard spheres 5 Å across, and with the products' parting, by detailed balance with such a meeting (or for a single product, with its falling apart at kT/h). They're forward rates, in the limit of high pressure, with any complex in a steady state. An error of 10 kJ/mol changes one eightfold at 300 °C. The shared entropies' error can be tenfold too, and isn't in the spread."}, "known_errors": ["Against measurements on small molecules, ωB97M-V missed three of our five marks. Its reaction enthalpies are off by 7 kJ/mol on average (8%) in 27 cases with no transition metal, which passed, and by 20 (24%) in 14 with one, which missed. Its 16 rates of abstraction are off threefold on average, which passed. Its 12 other rates are off twentyfold, and their changes between like cases by 106%, which missed. The worst are its only two of transition metals: Ti(NMe2)4 with NH3 is ten million times too slow, for no known reason, and Fe(CO)4 with H2, which changes spin, 20,000 times too fast. Its 20 activation energies are off by 7 kJ/mol (42%), which missed. In that order CCSD(T), which lacks that Ti case, is off by 6%, 16%, elevenfold, eightfold and 21%. Four more cases have no calculated rate. Nearly all the rates are of silanes and germanes, and none is of Mo, W, Ru, Rh or Ir, nor of an exchange between centres, a silylation, an addition to an oxo or a transfer of O.", "In 47 random cases with a rate, most of them small, a separate search from other random starts gave one over ten times higher in 1 (2%), by 300,000 times, and over ten times lower in 2.", "DFT refines only the potential's lowest saddle for a stage, unless that fails. "], "molecules": {"TaF5": {"spin": "singlet", "reacting_bonds": ["Ta–F 1.85 Å, order 1.07"], "charges_e": ["Ta +1.04"], "dipole_D": 0.01, "symmetry_number": 6}, "AlI3": {"spin": "singlet", "reacting_bonds": ["Al–I 2.43 Å, order 1.29"], "charges_e": ["Al +0.35"], "dipole_D": 0.01, "symmetry_number": 6}, "TaF4I": {"spin": "singlet", "reacting_bonds": ["Ta–I 2.60 Å, order 1.23"], "charges_e": ["Ta +0.86"], "dipole_D": 1.41, "symmetry_number": 2}, "AlFI2": {"spin": "singlet", "reacting_bonds": ["Al–F 1.64 Å, order 1.14"], "charges_e": ["Al +0.50"], "dipole_D": 0.93, "symmetry_number": 2}}, "reaction_enthalpy_at_298_K_kJ_mol": {"ωB97M-V": 17.0, "PW6B95-D3(BJ)": 13.6, "PBE0-D3(BJ)": 18.6, "r²SCAN-D4": 13.5, "CCSD(T)": 13.4, "range": "5.2 kJ/mol, 34% of their mean size", "signs": "agree"}, "of_which_zero_point_kJ_mol": 0.0, "reaction_entropy_at_298_K_J_mol_K": 20.1, "ωB97M-V_reaction_free_energy_at_1_bar_kJ_mol": {"100 °C": 9.4, "200 °C": 7.1, "300 °C": 4.9, "400 °C": 2.6}, "paths": [{"whole_spin": "singlet", "tries": 64, "path": "The lowest found. A lower one may exist.", "stages": [{"no_barrier": "On the potential the free reactants can fall together into an intermediate with both the old and the new bonds with no barrier. ωB97X-D3(BJ) single points at 20 places on that approach, from +0 to -151 kJ/mol over those molecules in their lowest spins, show none over 4 kJ/mol, though one between two of them wouldn't show, and that functional and basis tend to bind more than ωB97M-V does."}, {"no_barrier": "On the potential the free products can fall together into an intermediate with both the old and the new bonds with no barrier. ωB97X-D3(BJ) single points at 23 places on that approach, from +2 to -153 kJ/mol over those molecules in their lowest spins, show none over 4 kJ/mol, though one between two of them wouldn't show, and that functional and basis tend to bind more than ωB97M-V does."}], "lowest_complexes_found": [{"what": "the products' complex", "enthalpy_over_the_free_reactants_at_298_K_kJ_mol": {"ωB97M-V": -121.5, "PW6B95-D3(BJ)": -123.8, "PBE0-D3(BJ)": -110.1, "r²SCAN-D4": -123.8, "range": "13.7 kJ/mol, 11% of their mean size", "signs": "agree"}, "entropy_at_298_K_J_mol_K": -176.2, "parting": ["Ta–F 2.14 Å, order 0.41", "Al–I 5.15 Å, order 0.00"], "forming": ["Ta–I 2.59 Å, order 1.31", "Al–F 1.79 Å, order 0.65"], "other_bonds_between_the_two": ["F–Al 1.81 Å, order 0.62"], "charge_on_the_first_reactants_atoms_e": -0.1}, {"what": "an intermediate with both the old and the new bonds", "enthalpy_over_the_free_reactants_at_298_K_kJ_mol": {"ωB97M-V": -109.9, "PW6B95-D3(BJ)": -108.8, "PBE0-D3(BJ)": -101.3, "r²SCAN-D4": -103.2, "range": "8.6 kJ/mol, 8% of their mean size", "signs": "agree"}, "entropy_at_298_K_J_mol_K": -169.3, "parting": ["Ta–F 2.09 Å, order 0.45", "Al–I 2.60 Å, order 0.69"], "forming": ["Ta–I 2.86 Å, order 0.66", "Al–F 1.80 Å, order 0.62"], "charge_on_the_first_reactants_atoms_e": -0.05}]}], "rates": {"no_saddle": "The methods enter only by the reaction's free energy, so their agreement says nothing of the rate's error.", "°C": [100, 200, 300, 400], "log10_rate_constant_cm3_per_molecule_and_s": {"ωB97M-V": [-11.1, -10.6, -10.3, -10.1], "PW6B95-D3(BJ)": [-10.7, -10.3, -10.0, -9.9], "PBE0-D3(BJ)": [-11.3, -10.7, -10.4, -10.1], "r²SCAN-D4": [-10.7, -10.3, -10.0, -9.9], "CCSD(T)": [-10.6, -10.3, -10.0, -9.9], "range": [0.7, 0.4, 0.4, 0.2]}, "ωB97M-V_log10_chance_per_collision": [-1.3, -0.9, -0.6, -0.4], "ωB97M-V_limited_at_300_°C_by": "the products' parting, so this is only a ceiling, and the need to line up can make the real rate far lower"}, "run_times": ["search over shapes, conformers and spins, with the learned potential OrbMol-v2, 4 runs (4 to 6 atoms): 13 to 23 s each on 4 vCPUs (AMD EPYC).", "ωB97X-D3(BJ) relaxations and vibrations, and single points in four functionals, in PySCF, 4 runs (4 to 6 atoms): 112 to 387 s each on 8 vCPUs (AMD EPYC).", "search for a reaction's path, with the learned potential OrbMol-v2 (10 atoms): 209 s on 16 vCPUs (AMD EPYC).", "ωB97X-D3(BJ) single points along a path, in PySCF, 2 runs (10 atoms): 557 to 616 s each on 16 vCPUs (AMD EPYC).", "ωB97X-D3(BJ) relaxation of a complex, its vibrations, and single points in four functionals, in PySCF, 2 runs (10 atoms): 1,416 to 1,496 s each on 16 vCPUs (Intel Xeon).", "CCSD(T) in a triple-zeta basis, and MP2 in that and a quadruple-zeta one, in PySCF, 3 runs (4 to 6 atoms): 117 to 641 s each on 8 vCPUs (AMD EPYC).", "CCSD(T) in a triple-zeta basis, and MP2 in that and a quadruple-zeta one, in PySCF (6 atoms): 598 s on 16 vCPUs (Intel Xeon)."]}